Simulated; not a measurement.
{"formula": "VFe4AlSi2", "space_group": "R-3m", "property": "Seebeck coefficient against doping and temperature", "of": {"carriers": "electrons"}, "method": {"name": "Boltzmann equation at a constant relaxation time, on r²SCAN's bands with spin–orbit coupling", "program": "The DFT code and BoltzTraP2 26.3.1", "known_error": "In our tests on 18 doped crystals with gaps under 1 eV in r²SCAN, it missed 76 measured coefficients by 24 μV/K in the median, and nine in ten by under 100."}, "notes": ["BoltzTraP2 interpolated the bands from 163 k-points that symmetry leaves distinct, and misses further points near the edges by about 1 meV.", "Each mass is that of one parabolic band with as many electrons and the same conductivity or Seebeck coefficient. Those are of the electrons alone, and count the undoped crystal's own among them.", "The values without an axis are for grains of all orientations side by side.", "While one sign of carrier conducts, the coefficient depends on how the relaxation time changes with energy, and not on its length. The second set of values has scattering in proportion to the density of states, which in doped crystals missed measurements by more, nearly always falling short, and sometimes had the wrong sign.", "Doping only moves the Fermi level in the static crystal's bands, which is crude at 10²¹ per cm³. Phonon drag and polarons are left out, and whether the crystal can be so doped or so heated isn't calculated.", "The remaining notes are on the crystal's structure and ground state.", "In an intermetallic compound, boride, carbide or silicide of a transition metal, the gap in r²SCAN can be too wide as well as too narrow."], "caution": "Some of these results are doubtful; see the notes after them.", "structure": {"cell": {"a": 3.92, "c": 19.24}, "sites": [["V", "3a", 0, 0, 0], ["Fe", "6c", 0, 0, 0.1236], ["Fe", "6c", 0, 0, 0.3732], ["Al", "3b", 0, 0, 0.5], ["Si", "6c", 0, 0, 0.2486]], "relaxed_in": "r²SCAN", "starting_structure": "a guess, made by putting other elements into another crystal's structure, and relaxing or resizing it with learned potentials"}, "values": {"net_doping_per_cm3": [1e+18, 1e+19, 1e+20, 1e+21], "seebeck_coefficient_microvolt_per_K": {"300 K": [-818, -620, -422, -231], "600 K": [224, -607, -496, -300], "900 K": [303, 247, -326, -332]}, "seebeck_coefficient_with_scattering_by_density_of_states_microvolt_per_K": {"300 K": [-738, -540, -343, -163], "600 K": [585, 224, -425, -254], "900 K": [370, 385, 343, -254]}, "seebeck_coefficient_by_axis_microvolt_per_K": {"a": {"300 K": [-814, -616, -418, -230], "600 K": [223, -614, -504, -308], "900 K": [302, 243, -338, -342]}, "c": {"300 K": [-826, -628, -429, -234], "600 K": [224, -592, -480, -282], "900 K": [308, 257, -299, -308]}}, "conductivity_over_relaxation_time_1e18_per_ohm_m_s": {"300 K": [0.0076, 0.076, 0.76, 7.3], "600 K": [0.029, 0.058, 0.54, 5.2], "900 K": [0.57, 0.49, 0.52, 4.1]}, "conductivity_over_relaxation_time_by_axis_1e18_per_ohm_m_s": {"a": {"300 K": [0.0077, 0.077, 0.76, 7.2], "600 K": [0.03, 0.059, 0.55, 5.4], "900 K": [0.59, 0.51, 0.55, 4.4]}, "c": {"300 K": [0.0076, 0.076, 0.76, 7.5], "600 K": [0.028, 0.055, 0.52, 5.0], "900 K": [0.52, 0.45, 0.46, 3.5]}}, "undoped_seebeck_coefficient_microvolt_per_K": {"600 K": 426, "900 K": 309}, "undoped_seebeck_coefficient_with_scattering_by_density_of_states_microvolt_per_K": {"600 K": 557, "900 K": 368}, "undoped_seebeck_coefficient_by_axis_microvolt_per_K": {"a": {"600 K": 427, "900 K": 307}, "c": {"600 K": 424, "900 K": 313}}, "undoped_conductivity_over_relaxation_time_1e18_per_ohm_m_s": {"600 K": 0.038, "900 K": 0.58}, "undoped_conductivity_over_relaxation_time_by_axis_1e18_per_ohm_m_s": {"a": {"600 K": 0.039, "900 K": 0.6}, "c": {"600 K": 0.037, "900 K": 0.53}}, "undoped_carriers_of_each_sign_per_cm3": {"600 K": 9.9e+17, "900 K": 1.9e+19}, "fermi_level_above_the_conduction_band_bottom_eV": {"300 K": [-0.18, -0.12, -0.06, 0.01], "600 K": [-0.4, -0.31, -0.19, -0.06], "900 K": [-0.46, -0.44, -0.33, -0.15]}, "conductivity_mass_in_electron_masses": {"300 K": [3.7, 3.7, 3.7, 3.9], "600 K": [5.2, 5.2, 5.2, 5.4], "900 K": [6.8, 6.8, 6.8, 6.9]}, "seebeck_mass_in_electron_masses": {"300 K": [12, 12, 12, 13], "600 K": [11, 11, 11, 11], "900 K": [9.8, 9.8, 9.8, 9.6]}, "highest_power_factor_over_relaxation_time_1e10_W_per_m_K2_s": {"300 K": 39, "600 K": 47, "900 K": 45}, "doping_at_that_power_factor_per_cm3": {"300 K": 1e+21, "600 K": 1e+21, "900 K": 1e+21}, "seebeck_coefficient_at_that_power_factor_microvolt_per_K": {"300 K": -231, "600 K": -300, "900 K": -332}, "gap_of_these_bands_eV": 0.67}, "ground_state": {"method": "r²SCAN", "program": "dft", "energy_above_hull_meV_per_atom": 0, "magnetic_order": "none"}, "notes_on_the_results": {"notes": ["The undoped crystal's own electrons and holes change the coefficient by 10 μV/K or more up to 10¹⁹ per cm³ at 600 K and up to 10²⁰ at 900 K, and the second set's often at heavier doping and lower temperature too. Those values, of which some even have their sign reversed, hang on the gap, and on giving electrons and holes the same relaxation time.", "The bands have a gap of 0.67 eV, against a gap of 0.68 eV without spin–orbit coupling.", "Within 0.3 eV of their bottom, the conduction bands have minima at the zone-boundary point k = (0, 0.5, 1) (3 valleys), at the zone-boundary point k = (0, 0.5, 1) (3 valleys, 0.06 eV higher), at Γ (one valley, 0.06 eV higher) and at the zone-boundary point k = (0, 0.5, 1) (3 valleys, 0.14 eV higher). Here k is in the reciprocal axes of the conventional cell. Valleys with a barrier of under 15 meV between them count as one.", "The undoped values hang on the gap, and the coefficient above all on the assumption that electrons and holes have the same relaxation time. At 300 K the gap is too wide for the sums to give them.", "The highest power factor is sought among the dopings of 10¹⁷ to 10²¹ per cm³ that give the coefficient the carriers' own sign, and leave the Fermi level within 0.5 eV of the gap. At 300, 600 and 900 K it is still rising at one of those limits."]}, "run_times": {"this_property": ["r²SCAN+SOC single point with band energies, 3 runs (8 atoms, 242 k-points): from 7 s (bands at 118 k-points) to 10 s (bands at 58 k-points) on 16 vCPUs (AMD EPYC), summing to 25 s.", "BoltzTraP2, band interpolation and Boltzmann transport (8 atoms, 16 bands, 163 irreducible k-points): 14 s on 4 vCPUs (AMD EPYC).", "BoltzTraP2, band interpolation and search for valleys (8 atoms, 16 bands, 163 irreducible k-points): 4 s on 4 vCPUs (AMD EPYC).", "Together these used 7.9 vCPU-minutes."]}}